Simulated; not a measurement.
{"formula": "BaSr4Nb5O15", "space_group": "P4/mmm", "property": "Bader charges", "method": {"name": "r²SCAN, with Bader's analysis of the density", "program": "our DFT code", "known_error": "In our tests on over 100 crystals, our DFT code's and VASP's mean charges of an element differed by 0.01 e in the median, and by about 0.3 e at most, in perchlorates, where our DFT code's match a calculation with all the electrons."}, "notes": ["A Bader charge is not an oxidation state: in a salt it's usually smaller, and in an alloy it also counts how the atoms share the space.", "Our own script averages the atoms' charges, and gives any maximum of the density on a bond between two like atoms of a non-metal or metalloid to those atoms.", "Electrons between the atoms, as in an electride, count as an atom's unless the density has a maximum there."], "structure": {"cell": {"a": 4.048, "c": 20.264}, "sites": [["Ba", "1a", 0, 0, 0], ["Sr", "2g", 0, 0, 0.2007], ["Sr", "2g", 0, 0, 0.4002], ["Nb", "1d", 0.5, 0.5, 0.5], ["Nb", "2h", 0.5, 0.5, 0.1021], ["Nb", "2h", 0.5, 0.5, 0.3009], ["O", "1c", 0.5, 0.5, 0], ["O", "2e", 0, 0.5, 0.5], ["O", "2h", 0.5, 0.5, 0.2017], ["O", "2h", 0.5, 0.5, 0.4005], ["O", "4i", 0, 0.5, 0.1037], ["O", "4i", 0, 0.5, 0.3012]], "relaxed_in": "r²SCAN", "starting_structure": "a guess, made by putting other elements into another crystal's structure, and relaxing or resizing it with learned potentials"}, "values": {"mean_charges_e": {"Ba": 1.55, "Sr": 1.63, "Nb": 2.48, "O": -1.37}, "mean_basin_volumes_Å3": {"Ba": 21.2, "Sr": 16.6, "Nb": 9.8, "O": 13.0}}, "ground_state": {"method": "r²SCAN", "program": "our DFT code", "energy_above_hull_meV_per_atom": 2, "magnetic_order": "none"}, "run_times": {"this_property": ["Our DFT code, r²SCAN single point with Bader charges (25 atoms, 288 k-points): 19 s on 16 vCPUs (AMD EPYC)."]}}